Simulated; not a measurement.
{"material": "amorphous Si₇₇Al₂₃ oxynitride with 13% N", "family": "silicate, aluminate and oxynitride glasses", "design": {"Al": 23, "Mg": 0, "Sr": 0, "La": 0, "Y": 0, "Sc": 0, "Ta": 0, "Ti": 0, "nitrogen": 13}, "nominal_atomic_percent": {"Si": 27.8, "Al": 8.3, "O": 55.59, "N": 8.31}, "method": "One small cell of this glass, which a learned potential quenched from the melt. r²SCAN in the DFT code relaxed the atoms without spin, in a cell whose volume the potential had set, and HSE06 was run on the result. A gap lies between a cell's highest filled and lowest empty levels at Γ, so tail and defect states count. The formation energy is from the elements' crystals and O₂ and N₂ molecules, with no correction. The quench is many orders of magnitude faster than any real melt's, and the glass has no hydrogen or pores, so a deposited film may be denser or lighter. This composition may crystallise, unmix or lose nitrogen when it is really melted.", "check_against_measurements": "None of these values has been checked against measurements.", "atoms_in_the_cell": {"Al": 7, "N": 7, "O": 46, "Si": 23}, "shows_crystalline_order": false, "formation_energy_ev_per_atom": -2.639, "r2scan_gap_ev": 4.237, "hse06_gap_ev": 5.235, "relaxation": {"converged": true, "steps": 5, "energy_change_ev": -0.11, "largest_force_left_ev_per_angstrom": 0.06}, "structure_from_the_learned_potential": {"cubic_cell_side_angstrom": 10.423, "positions_angstrom": {"Al": [[5.29, 0.038, 6.229], [6.615, 6.723, 8.397], [9.017, 7.542, 3.237], [1.626, 6.928, 7.007], [2.579, 7.636, 1.42], [5.642, 4.906, 6.802], [2.78, 8.851, 4.547]], "N": [[6.952, 4.885, 5.49], [1.62, 8.609, 0.24], [3.335, 8.101, 3.035], [6.203, 4.004, 2.979], [2.853, 7.512, 8.334], [0.194, 1.181, 3.373], [5.696, 1.117, 2.833]], "O": [[1.474, 0.78, 5.896], [3.931, 9.566, 9.76], [4.012, 10.261, 4.803], [8.16, 10.415, 2.572], [5.111, 1.375, 7.269], [4.913, 2.338, 4.72], [7.693, 2.49, 4.529], [6.797, 10.202, 5.453], [1.3, 3.437, 2.096], [5.299, 6.647, 7.056], [1.351, 5.361, 6.333], [9.829, 8.005, 1.814], [9.517, 8.523, 9.603], [9.397, 0.184, 5.507], [1.021, 5.521, 3.701], [4.952, 4.929, 0.67], [5.478, 6.277, 3.078], [6.161, 4.991, 8.639], [4.634, 2.966, 9.341], [6.128, 7.974, 9.395], [8.309, 3.008, 7.056], [9.611, 4.28, 5.172], [2.024, 6.003, 1.298], [8.56, 8.319, 4.665], [9.384, 3.535, 9.496], [1.516, 3.194, 4.682], [10.169, 0.008, 0.903], [4.781, 9.12, 7.122], [8.906, 2.236, 1.475], [1.741, 10.089, 8.333], [8.202, 1.493, 9.299], [0.077, 1.689, 7.853], [2.981, 7.639, 5.854], [1.087, 9.199, 4.408], [8.118, 6.083, 3.189], [6.142, 8.779, 2.988], [0.15, 7.716, 7.287], [4.316, 3.876, 6.918], [4.624, 7.723, 0.995], [2.633, 2.086, 7.882], [8.314, 9.055, 7.264], [6.939, 3.423, 0.219], [6.179, 9.926, 0.724], [3.467, 4.584, 2.899], [8.289, 6.653, 8.157], [2.865, 1.517, 3.093]], "Si": [[1.456, 2.332, 3.292], [10.378, 8.848, 0.522], [4.902, 7.808, 2.645], [1.497, 1.031, 7.501], [5.663, 4.046, 9.904], [8.344, 2.677, 0.035], [1.907, 4.923, 2.452], [4.18, 2.544, 7.806], [4.051, 7.744, 7.158], [5.249, 8.871, 10.339], [9.218, 7.973, 8.09], [6.877, 5.343, 3.837], [2.484, 8.941, 9.236], [9.152, 2.407, 8.287], [8.216, 9.51, 5.7], [0.405, 0.178, 4.801], [6.579, 10.208, 2.278], [4.911, 4.814, 2.27], [8.193, 3.656, 5.586], [0.774, 4.605, 5.059], [4.246, 1.139, 3.806], [6.269, 2.489, 3.754], [9.493, 0.844, 2.104]]}}, "structure_relaxed_by_dft": {"cubic_cell_side_angstrom": 10.423, "positions_angstrom": {"Al": [[5.307, 0.046, 6.247], [6.64, 6.737, 8.401], [9.016, 7.533, 3.228], [1.635, 6.893, 7.067], [2.554, 7.641, 1.425], [5.624, 4.918, 6.786], [2.77, 8.824, 4.564]], "N": [[6.947, 4.896, 5.471], [1.618, 8.627, 0.242], [3.323, 8.05, 3.058], [6.201, 3.984, 2.966], [2.88, 7.508, 8.358], [0.185, 1.189, 3.372], [5.7, 1.096, 2.875]], "O": [[1.476, 0.768, 5.892], [3.936, 9.602, 9.733], [4.008, 10.261, 4.816], [8.154, 10.414, 2.561], [5.118, 1.41, 7.247], [4.883, 2.361, 4.711], [7.677, 2.501, 4.552], [6.807, 10.171, 5.472], [1.292, 3.447, 2.101], [5.325, 6.667, 7.032], [1.36, 5.333, 6.36], [9.86, 8.001, 1.83], [9.504, 8.519, 9.622], [9.4, 0.156, 5.506], [1.045, 5.525, 3.718], [4.95, 4.924, 0.651], [5.49, 6.264, 3.048], [6.17, 4.997, 8.628], [4.654, 2.96, 9.317], [6.127, 7.993, 9.382], [8.299, 3.031, 7.069], [9.623, 4.278, 5.166], [1.988, 6.013, 1.295], [8.567, 8.282, 4.673], [9.389, 3.541, 9.494], [1.534, 3.195, 4.681], [10.152, 0.011, 0.901], [4.777, 9.137, 7.138], [8.896, 2.237, 1.468], [1.745, 10.083, 8.317], [8.201, 1.502, 9.289], [0.064, 1.684, 7.846], [2.981, 7.623, 5.876], [1.088, 9.204, 4.377], [8.124, 6.058, 3.159], [6.128, 8.777, 2.983], [0.173, 7.71, 7.323], [4.282, 3.915, 6.915], [4.602, 7.765, 0.989], [2.624, 2.104, 7.873], [8.322, 9.028, 7.272], [6.945, 3.425, 0.222], [6.178, 9.935, 0.717], [3.464, 4.578, 2.873], [8.312, 6.636, 8.177], [2.853, 1.51, 3.101]], "Si": [[1.447, 2.339, 3.29], [10.376, 8.853, 0.522], [4.889, 7.813, 2.63], [1.496, 1.033, 7.499], [5.673, 4.044, 9.886], [8.352, 2.68, 0.02], [1.897, 4.932, 2.442], [4.168, 2.562, 7.786], [4.056, 7.756, 7.165], [5.247, 8.894, 10.318], [9.233, 7.961, 8.112], [6.873, 5.337, 3.809], [2.49, 8.95, 9.236], [9.158, 2.413, 8.295], [8.229, 9.478, 5.717], [0.406, 0.176, 4.798], [6.575, 10.203, 2.27], [4.909, 4.796, 2.252], [8.197, 3.673, 5.597], [0.797, 4.6, 5.071], [4.23, 1.14, 3.828], [6.254, 2.48, 3.775], [9.485, 0.85, 2.096]]}}, "run_times": ["a learned potential's quench at 7 K/ps in LAMMPS, 4 melts to a run, 4 runs (399 atoms): 4,625 to 6,716 s each on 4 vCPUs (AMD EPYC).", "a learned potential's quench of 6 small cells in LAMMPS (83 atoms): 472 s on 4 vCPUs (AMD EPYC).", "r²SCAN relaxation, 6 runs (78 to 83 atoms): 18 to 93 s each on 16 vCPUs (AMD EPYC).", "r²SCAN single point, 6 runs (78 to 83 atoms): 6 to 13 s each on 16 vCPUs (AMD EPYC, Intel Xeon).", "HSE06 single point, 6 runs (78 to 83 atoms): 12 to 29 s each on 16 vCPUs (AMD EPYC, Intel Xeon)."]}